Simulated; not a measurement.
{"series": "Adsorption of BCl3 on H-ended (100) faces", "what_changes": "the semiconductor", "about": "These values are gathered from the members' own records, and the series may have further members that aren't given here. A pair of members is compared in the methods that have both. The methods disagree on it if two put it in opposite orders, each by more than any stated margin, and it's otherwise too close to tell if one is within that margin. Signs are counted likewise. A percentage is null where the mean size is within the margin. Agreement between methods doesn't show that they're right.", "quantities": [{"quantity": "adsorption energy, in eV", "methods_and_checks": ["Plane-wave PAW DFT, with one adsorbate in a periodic slab's cell. A learned potential proposed the poses, r²SCAN+rVV10 relaxed the best, and the other functionals took its lowest structure, which they relaxed again on metals and left as it was elsewhere, so another form may be lower in them. Each value is for the lowest structure found in which the adsorbate stays whole, counted from the clean slab and the free adsorbate, and is negative for binding. A member that reacted in every start, or in effect in its lowest structure, is missing. Reactions weren't searched for and no barrier was calculated, so a member with no remark on a lower product may be only metastable too. Members can also differ in their cell, as each one's coverage shows, and unlike surfaces in their slab's thickness and in how fully they're ended."], "members": [{"member": "diamond(100)-(2×1), with one H on each dimer atom", "note": "1.0 per nm²; no bond to the surface; its class is unchecked against measurements", "r²SCAN+rVV10": -0.33, "rev-vdW-DF2": -0.29, "RPBE-D3": -0.3, "HSE06-D3": -0.36, "ωB97M-V": -0.4}, {"member": "Si(100)-(2×1), with one H on each dimer atom", "note": "0.8 per nm²; no bond to the surface; its class is unchecked against measurements", "r²SCAN+rVV10": -0.26, "rev-vdW-DF2": -0.26, "RPBE-D3": -0.25, "HSE06-D3": -0.36, "ωB97M-V": -0.33}, {"member": "Si₀.₅Ge₀.₅(100)-(2×1), with one H on each dimer atom", "note": "0.8 per nm²; no bond to the surface; its class is unchecked against measurements", "r²SCAN+rVV10": -0.29, "rev-vdW-DF2": -0.27, "RPBE-D3": -0.28, "HSE06-D3": -0.39, "ωB97M-V": -0.36}, {"member": "Ge(100)-(2×1), with one H on each dimer atom", "note": "0.8 per nm²; B bonded to the surface's H at 1.44 Å; its class is unchecked against measurements", "r²SCAN+rVV10": -0.29, "rev-vdW-DF2": -0.29, "RPBE-D3": -0.32, "HSE06-D3": -0.42, "ωB97M-V": -0.24}, {"member": "GaAs(100)-(2×2), ending in As dimers with one H each", "note": "0.8 per nm²; B bonded to the surface's As at 2.13 Å; its class is unchecked against measurements", "r²SCAN+rVV10": -0.73, "rev-vdW-DF2": -0.62, "RPBE-D3": -0.65, "HSE06-D3": -0.97, "ωB97M-V": -0.8}, {"member": "InP(100)-(2×2), ending in P dimers with one H each", "note": "0.7 per nm²; B bonded to the surface's P at 1.99 Å; its class is unchecked against measurements", "r²SCAN+rVV10": -1.12, "rev-vdW-DF2": -1.03, "RPBE-D3": -1.04, "HSE06-D3": -1.35, "ωB97M-V": -1.19}], "agreement": {"margin": 0.05, "all methods": {"on_each_member's_sign": {"agree": 6, "disagree": 0}, "on_each_pair's_order": {"agree": 9, "disagree": 2, "too_close_to_tell": 4}}, "rev-vdW-DF2 against r²SCAN+rVV10": {"on_each_member's_sign": {"agree": 6, "disagree": 0}, "on_each_pair's_order": {"agree": 9, "disagree": 0, "too_close_to_tell": 6}, "mean_difference": 0.0433, "mean_absolute_difference_as_percent_of_the_mean_size": 8.6, "mean_absolute_difference_in_changes_between_members_as_percent_of_their_mean_size": 14.8}, "RPBE-D3 against r²SCAN+rVV10": {"on_each_member's_sign": {"agree": 6, "disagree": 0}, "on_each_pair's_order": {"agree": 9, "disagree": 0, "too_close_to_tell": 6}, "mean_difference": 0.03, "mean_absolute_difference_as_percent_of_the_mean_size": 7.9, "mean_absolute_difference_in_changes_between_members_as_percent_of_their_mean_size": 13.8}, "HSE06-D3 against r²SCAN+rVV10": {"on_each_member's_sign": {"agree": 6, "disagree": 0}, "on_each_pair's_order": {"agree": 9, "disagree": 0, "too_close_to_tell": 6}, "mean_difference": -0.138, "mean_absolute_difference_as_percent_of_the_mean_size": 27.5, "mean_absolute_difference_in_changes_between_members_as_percent_of_their_mean_size": 26.0}, "ωB97M-V against r²SCAN+rVV10": {"on_each_member's_sign": {"agree": 6, "disagree": 0}, "on_each_pair's_order": {"agree": 10, "disagree": 0, "too_close_to_tell": 5}, "mean_difference": -0.05, "mean_absolute_difference_as_percent_of_the_mean_size": 13.2, "mean_absolute_difference_in_changes_between_members_as_percent_of_their_mean_size": 10.6}}}]}